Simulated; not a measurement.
{"property": "segregation of a dopant, solute or vacancy to a planar fault", "host": "ZrN", "host_structure": "rock-salt", "fault": "coherent twin boundary through the cations on (1 1 1)", "guest": "Ta on a site of Zr", "series": ["Guests on sites of Zr at the coherent twin boundary through the cations on (1 1 1) in rock-salt ZrN"], "definition": "A segregation energy is that of the cell with the guest at a site, less that with it at the reference, 8.0 Å from the fault's middle. A negative one means that the fault binds the guest. The crystal is mirrored across the boundary.", "method": "r²SCAN, with plane waves and PAW, in a fixed periodic cell of 252 sites, in which the faults lie 19 Å apart and the guest 9.7 Å from its images. The learned potential PET-MAD, which knows no charge, relaxed 12 starts, with the guest or its neighbours pushed off each site. r²SCAN relaxed every atom, from each ideal site, keeping each start's symmetry. The plane waves faded out smoothly about a cutoff of 510 eV, with Gaussian smearing of 0.2 eV, and energies are taken to zero width. It was relaxed on 3×3×1 k-points, and its energy is on 8×8×2. The DFT code's search for lower electronic states ran on each final structure, on the coarser mesh, and included magnetic ones. PBEsol and RPBE repeated the main sites as single points on r²SCAN's structures, at 480 and 480 eV. The structures were scaled by 0.993 for PBEsol and 1.007 for RPBE, which brings the pure host to that functional's own volume. There is no spin–orbit coupling, and no vibration or temperature. Neighbours are listed out to 2.80 Å, or to 1.22 times the nearest one's distance if that is more. The guest was also pushed 0.3 Å and relaxed again, at the twin's own site along the normal and both ways in the plane, and at the farthest site along the normal.", "known_errors": "These segregation energies haven't been checked against measurements. Wider or longer cells, or denser k-meshes, moved the energies of ten substitutional solutes in nonmagnetic elemental metals by 0.005 eV (5%) on average, and at most by 0.02. Larger cells weren't tried in compounds. A search with three times the starts and no symmetry changed one of 13 cases drawn at random, none of them an interstitial, by over 0.01 eV. That was Ni in TiN, by 0.06, which can leave its site in several directions. A metal's expansion is an estimate, corrected by the finer mesh's stress and a guessed stiffness, and can differ by 0.05 Å from its relaxed structure's.", "segregation_energy_on_the_site_nearest_the_fault's_middle_eV": {"r2SCAN": -0.12, "PBEsol": -0.115, "RPBE": -0.109}, "agreement": "The methods agree on the sign. They span 0.011, or 10% of their mean size.", "sites": [{"height_ang": 0.0, "segregation_energy_eV": {"r2SCAN": -0.12, "PBEsol": -0.115, "RPBE": -0.109}, "r2SCAN": {"without_the_guest": {"neighbours_ang": "6 N at 2.339", "bader_charge_e": 1.74}, "neighbours_ang": "6 N at 2.282", "move_off_the_site_ang": 0.0, "bader_charge_e": 1.61, "segregation_on_the_coarser_mesh_eV": -0.142}}, {"height_ang": -2.68, "segregation_energy_eV": {"r2SCAN": 0.022, "PBEsol": 0.037, "RPBE": 0.027}, "r2SCAN": {"without_the_guest": {"neighbours_ang": "3 N at 2.266, 3 N at 2.285", "bader_charge_e": 2.06}, "neighbours_ang": "3 N at 2.206, 3 N at 2.257", "move_off_the_site_ang": 0.1, "bader_charge_e": 2.04, "segregation_on_the_coarser_mesh_eV": -0.009}}, {"height_ang": -5.34, "segregation_energy_eV": {"r2SCAN": 0.004}, "r2SCAN": {"without_the_guest": {"neighbours_ang": "3 N at 2.289, 3 N at 2.311", "bader_charge_e": 1.95}, "neighbours_ang": "3 N at 2.258, 3 N at 2.265", "move_off_the_site_ang": 0.02, "bader_charge_e": 1.9, "segregation_on_the_coarser_mesh_eV": -0.012}}, {"height_ang": -7.97, "role": "the reference", "stands_at_eV": 0.0, "r2SCAN": {"without_the_guest": {"neighbours_ang": "3 N at 2.286, 3 N at 2.297", "bader_charge_e": 1.98}, "neighbours_ang": "3 N at 2.238, 3 N at 2.253", "move_off_the_site_ang": 0.01, "bader_charge_e": 1.98}}], "change_in_the_fault's_energy_for_each_percent_of_those_sites_mJ_per_m2": {"about": "It's an estimate for dilute guests spread at random, with no segregation. One part sums the energies on the 3 atomic planes of Zr nearest the fault, and is uncertain by about 0.3, from the reference alone. The other is from the fault's own stress, as each per cent changes the lattice by −0.047%, taken as alike along all axes.", "r2SCAN": -3.9, "its_parts": {"from_the_sites": -1.3, "from_the_lattice": -2.5}}, "relaxation_volume_at_the_reference_from_the_cell's_pressure_r2SCAN_ang3": -3.4, "clean_fault_r2SCAN": {"energy_mJ_per_m2": 43.8, "expansion_along_the_normal_ang": 0.08, "volume_for_each_site_ang3": 12.1}, "perfect_crystal_r2SCAN": {"space_group": "Fm-3m (225)", "unstrained_cell_to_which_the_indices_refer": {"a_ang": 4.586, "b_ang": 4.586, "c_ang": 4.586, "alpha": 90.0, "beta": 90.0, "gamma": 90.0}, "bulk_modulus_at_fixed_shape_and_sites_GPa": 262}, "structures_r2SCAN": {"about": "The atoms are those nearest the guest, in Å from it, with z along the fault's normal.", "cell_ang": [[9.729, 0.0, 0.0], [-4.864, 8.425, 0.0], [0.0, 0.0, 37.212]], "at_a_height_of_0.0_ang": ["Ta 0.000 0.000 0.000", "N -1.579 -0.912 -1.372", "N -1.579 -0.912 1.372", "N 0.000 1.824 -1.372", "N 0.000 1.824 1.372", "N 1.579 -0.912 -1.372", "N 1.579 -0.912 1.372", "Zr 1.616 2.789 0.000", "Zr -1.607 -2.794 0.000", "Zr 3.224 0.005 0.000", "Zr 1.607 -2.794 0.000", "Zr -3.224 0.005 0.000", "Zr -1.616 2.789 0.000", "Zr 1.621 0.936 -2.687", "Zr 1.621 0.936 2.687", "Zr 0.000 -1.872 -2.687", "Zr 0.000 -1.872 2.687", "Zr -1.621 0.936 -2.687", "Zr -1.621 0.936 2.687", "N 0.000 0.000 -3.982", "N 0.000 0.000 3.982", "N 3.238 1.869 -1.397", "N 3.238 1.869 1.397", "N 0.000 -3.739 -1.397", "N 0.000 -3.739 1.397", "N -3.238 1.869 -1.397", "N -3.238 1.869 1.397"], "at_the_reference": ["Ta 0.000 0.000 0.000", "N 1.592 0.919 1.277", "N 0.000 -1.838 1.277", "N -1.592 0.919 1.277", "N -1.587 -0.917 -1.310", "N 0.000 1.833 -1.310", "N 1.587 -0.917 -1.310", "Zr -1.615 -0.933 2.610", "Zr 0.000 1.865 2.610", "Zr 1.615 -0.933 2.610", "Zr 1.614 2.798 -0.009", "Zr -1.616 -2.797 -0.009", "Zr 3.230 -0.001 -0.009", "Zr 1.616 -2.797 -0.009", "Zr -3.230 -0.001 -0.009", "Zr -1.614 2.798 -0.009", "Zr 1.615 0.933 -2.653", "Zr 0.000 -1.865 -2.653", "Zr -1.615 0.933 -2.653", "N 3.241 -1.871 1.302", "N 0.000 3.742 1.302", "N -3.241 -1.871 1.302", "N 0.000 0.000 -3.967", "N 0.000 0.000 3.968", "N 3.241 1.871 -1.333", "N 0.000 -3.742 -1.333", "N -3.241 1.871 -1.333"]}, "run_times": ["r²SCAN relaxation of the perfect crystal, in the DFT code (2 atoms): 22 s on 8 vCPUs (AMD EPYC).", "a search of a boundary's structures on the learned potential PET-MAD (28 atoms): 44 s on 16 vCPUs (Intel Xeon).", "r²SCAN relaxation of a fault, with single points of it and of the perfect crystal, in the DFT code (28 atoms): 509 s on 16 vCPUs (AMD EPYC).", "a search of a guest's sites and forms on the learned potential PET-MAD (252 atoms): 85 s on 16 vCPUs (AMD EPYC).", "r²SCAN runs of the wide cell without a guest, in the DFT code, 2 runs (252 atoms): 273 to 936 s each on 16 vCPUs (AMD EPYC, Intel Xeon).", "r²SCAN relaxation and single point of a guest at one site, in the DFT code, 8 runs (252 atoms): 1,027 to 3,380 s each on 32 vCPUs (AMD EPYC, Intel Xeon).", "PBEsol search for the perfect crystal's volume, in the DFT code (2 atoms): 23 s on 8 vCPUs (Intel Xeon).", "PBEsol single points on r²SCAN's structures, in the DFT code, 2 runs (252 atoms): 35 to 40 s each on one H100.", "PBEsol single points on r²SCAN's structures, in the DFT code (252 atoms): 966 s on 16 vCPUs (Intel Xeon).", "RPBE search for the perfect crystal's volume, in the DFT code (2 atoms): 23 s on 8 vCPUs (Intel Xeon).", "RPBE single points on r²SCAN's structures, in the DFT code, 2 runs (252 atoms): 35 to 48 s each on one H100.", "RPBE single points on r²SCAN's structures, in the DFT code (252 atoms): 2,095 s on 16 vCPUs (Intel Xeon)."]}